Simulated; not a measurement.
{"material": "I4/mcm TlSe(100) on Fdd2 Ag₂O₃(110)", "family": "junctions of semiconductors and insulators", "design": {"substrate": "Ag2O3", "film": "TlSe", "fit": 1}, "method": "One abrupt interface between two stoichiometric slabs in vacuum, at 0 K, with the film strained to the substrate. Indices are on the axes of each space group's standard setting. Each crystal was relaxed beforehand in r²SCAN+rVV10 in VASP. The learned potential PET-MAD ranked its faces and endings, and with D3 chose the arrangement, and but for magnetic metals and some other magnets set the film's thinning and inner displacements and each slab's far face, which DFT holds as they are. r²SCAN+rVV10 in our DFT code (PAW, 480 eV, dipole correction) relaxed up to 6 Å on each side of the interface, and the same atoms of each slab alone, for up to three pairs of endings. The values are those of the pair with the highest work of separation less the cost of its two cuts, which is the potential's less what the bare slabs gain in DFT. Band edges are those of the unstrained bulk crystals in HSE06, plus any spin–orbit shift from r²SCAN in VASP, lined up by the atoms' potentials in each slab's middle, and followed to the interface along any field there.", "check_against_measurements": {"summary": "The valence offsets were compared with published measurements on 103 pairs, whatever face was measured, and the conduction offsets on 40, many of them derived from measured gaps. They were 0.91 and 0.93 eV off (root mean square). Half of the valence offsets were within 0.38 eV, but 19 missed by over 1 eV, and the worst by 3.9 eV. Sorted afterwards, those with a face that is said to be made neutral by a partly filled plane, or with a warning of a field, did no better than predicting no change, and those with a gap of over 6 eV were about 1.2 eV off. The work and the dipole are unchecked. About a fifth of the library was added after this comparison: most of its magnets, ordered alloys and semimetals, every crystal of over 24 atoms, and those with Pr, Nd or a noble gas.", "properties": {"valence offset": {"bar": "missed, with a mean error in a change of 0.92 eV, against a bar of 0.35 and 1.76 for predicting no change", "least_change_taken_as_resolved": "0.95 eV"}, "conduction offset": {"bar": "missed, with a mean error in a change of 0.70 eV, against a bar of 0.35 and 1.42 for predicting no change", "least_change_taken_as_resolved": "0.95 eV"}}}, "known_limit": "Our DFT code often warns that a k-mesh, which is shifted off Γ, lacks the crystal's symmetry. For 107 bulk crystals with that warning, the HSE06 gaps were within 0.1 eV of VASP's. Its effect on the slabs is untested.", "warnings": ["Spin–orbit coupling may close or invert TlSe's gap, which these edges don't allow for, so they may be out by a few tenths of an eV.", "Nothing tests how far the two crystals would react in time, or whether this interface could be grown. Other faces, endings or oxygen contents can give very different values."], "caution": "Some of these results are doubtful; see the notes after them.", "substrate": {"formula": "Ag2O3", "space_group": "Fdd2", "lattice_lengths_A": [10.478, 12.9, 3.621], "face": "(110)", "cells_in_the_ending": 1, "outer_planes_before_relaxing": "O, Ag at 0.7 Å, AgO₂ at 1.4 Å, AgO₂ at 2.7 Å (the cut goes through a plane of O₂, and leaves it partly filled, with O)", "on_the_relaxed_bare_face": "each element's outermost atom lies at a depth of 0.0 Å for O and 0.9 Å for Ag", "hse06_gap_eV": 1.7, "r2scan_rvv10_gap_without_spin_orbit_coupling_eV": 0.71, "spin_orbit_coupling_included": true, "bare_ionisation_energy_eV": 8.03, "bare_electron_affinity_eV": 6.33}, "film": {"formula": "TlSe", "space_group": "I4/mcm", "lattice_lengths_A": [8.043, 8.043, 7.039], "face": "(100)", "cells_in_the_ending": 1, "outer_planes_before_relaxing": "Se₂, Tl₄ at 1.4 Å, Se₂ at 2.9 Å", "on_the_relaxed_bare_face": "each element's outermost atom lies at a depth of 0.0 Å for Se and 1.3 Å for Tl", "note": "The lattice lengths are the unstrained crystal's, and the bare levels the strained film's.", "hse06_gap_eV": 0.52, "r2scan_rvv10_gap_without_spin_orbit_coupling_eV": 0.17, "spin_orbit_coupling_included": true, "bare_ionisation_energy_eV": 5.49, "bare_electron_affinity_eV": 4.97}, "fit": "1 cell of TlSe(100) on 2 of Ag₂O₃(110), with [001] along [001], in 60.2 Å² and 168 atoms; the film is strained by +3.3% and +2.9% in the plane and −1.8% along its normal", "values": {"valence_offset_eV": 1.6, "conduction_offset_eV": 0.42, "work_of_separation_J_per_m2": 2.21, "shortest_distance_across_A": 1.68, "interface_dipole_eV": -0.93, "alignment": "staggered (type II), with the lower conduction edge in Ag₂O₃ and the higher valence edge in TlSe"}, "standard_errors": {"valence_offset_eV": 0.2, "conduction_offset_eV": 0.2, "interface_dipole_eV": 0.2}, "definitions": {"valence_offset_eV": "The film's valence edge less the substrate's.", "conduction_offset_eV": "The film's conduction edge less the substrate's.", "work_of_separation_J_per_m2": "The energy to part the interface into two relaxed slabs, with the film still strained.", "shortest_distance_across_A": "The shortest distance between an atom of the substrate and one of the film.", "interface_dipole_eV": "How far joining raises the film's levels against the substrate's, from where a common vacuum level puts them.", "standard_errors": "Rough allowances for tied endings, a field in a slab, charge in r²SCAN's bands or a semimetal's gap on the k-mesh. They aren't statistical, and leave out the method's own error."}, "search": ["the learned potential PET-MAD, with D3's dispersion, relaxed 32 placings, and has a work of separation of 2.28 J/m² for this one", "Ag₂O₃ ends, before relaxing and in one cell of its face, in O, Ag at 0.7 Å, AgO₂ at 1.4 Å, AgO₂ at 2.7 Å (the cut goes through a plane of O₂, and leaves it partly filled, with O)", "TlSe ends, before relaxing and in one cell of its face, in Se₂, Tl₄ at 1.4 Å, Se₂ at 2.9 Å"], "other_endings": [], "bonding": "shortest distance across 1.68 Å (Se–O, the film's atom first); contacts within 1.17 times their covalent radii and 0.7 Å of both atoms' shortest: Se–O 8.3 per nm² at 1.68–1.74 Å, Tl–Ag 6.6 per nm² at 2.80–3.29 Å", "structure": {"cell_A": [[7.242, 0.0, 0.0], [0.0, 8.309, 0.0], [0.0, 0.0, 61.44]], "symbols": "O Ag O Ag O O Ag O Ag O O Ag O Ag O O Ag O Ag O O Ag O Ag O O Ag O Ag O O Ag O Ag O O Ag O Ag O O Ag O Ag O O Ag O Ag O O Ag O Ag O O Ag O Ag O O Ag O Ag O O Ag O Ag O O Ag O Ag O O Ag O Ag O O Ag O Ag O O Ag O Ag O O Ag O Ag O O Ag O Ag O O Ag O Ag O O Ag O Ag O O Ag O Ag O O Ag O Ag O Se Se Tl Tl Tl Tl Se Se Se Se Tl Tl Tl Tl Se Se Se Se Tl Tl Tl Tl Se Se Se Se Tl Tl Tl Tl Se Se Se Se Tl Tl Tl Tl Se Se Se Se Tl Tl Tl Tl Se Se", "substrate_atoms": 120, "positions_from_the_learned_potential_A": [[3.3, 2.69, 6.94], [1.52, 2.51, 7.65], [1.36, 4.85, 8.24], [1.6, 6.9, 8.49], [2.19, 0.57, 8.42], [0.46, 2.49, 9.57], [7.22, 4.43, 9.62], [3.27, 6.42, 9.75], [2.68, 1.22, 10.27], [1.44, 8.16, 10.98], [2.31, 4.09, 11.08], [2.73, 6.85, 11.69], [3.2, 1.68, 12.22], [0.0, 3.65, 12.47], [0.49, 5.61, 12.52], [2.3, 7.49, 13.58], [1.81, 1.15, 13.63], [1.4, 3.11, 13.86], [0.91, 6.24, 14.38], [3.28, 4.9, 15.08], [0.56, 0.75, 15.08], [0.91, 3.56, 15.77], [1.4, 6.69, 16.3], [1.81, 0.34, 16.53], [2.3, 2.31, 16.58], [0.49, 4.19, 17.64], [0.0, 6.16, 17.69], [3.21, 8.12, 17.92], [2.72, 2.94, 18.45], [1.47, 1.6, 19.15], [2.37, 5.75, 19.15], [2.72, 0.26, 19.84], [3.21, 3.39, 20.37], [0.0, 5.35, 20.6], [0.49, 7.32, 20.65], [2.3, 0.89, 21.71], [1.81, 2.86, 21.76], [1.4, 4.81, 21.99], [0.91, 7.95, 22.52], [3.28, 6.61, 23.21], [0.56, 2.45, 23.21], [0.91, 5.27, 23.91], [1.4, 0.09, 24.43], [1.81, 2.05, 24.66], [2.3, 4.02, 24.71], [0.46, 5.87, 25.78], [7.23, 7.86, 25.83], [3.22, 1.55, 26.06], [2.66, 4.75, 26.57], [1.38, 3.42, 27.38], [2.3, 7.54, 27.17], [2.67, 1.96, 27.97], [3.03, 5.35, 28.45], [0.02, 7.02, 28.79], [0.28, 0.65, 28.95], [2.25, 2.53, 29.85], [0.9, 3.95, 29.34], [1.4, 6.89, 30.6], [0.9, 0.83, 31.02], [0.24, 4.18, 31.32], [6.92, 2.69, 6.94], [5.14, 2.51, 7.65], [4.98, 4.85, 8.24], [5.22, 6.9, 8.49], [5.81, 0.57, 8.42], [4.08, 2.49, 9.57], [3.59, 4.43, 9.62], [6.89, 6.42, 9.75], [6.3, 1.22, 10.27], [5.07, 8.16, 10.98], [5.93, 4.09, 11.08], [6.35, 6.85, 11.69], [6.82, 1.68, 12.22], [3.63, 3.65, 12.47], [4.11, 5.61, 12.52], [5.92, 7.49, 13.58], [5.44, 1.15, 13.63], [5.02, 3.11, 13.86], [4.53, 6.24, 14.38], [6.9, 4.9, 15.08], [4.18, 0.75, 15.08], [4.53, 3.56, 15.77], [5.02, 6.69, 16.3], [5.44, 0.34, 16.53], [5.92, 2.31, 16.58], [4.11, 4.19, 17.64], [3.63, 6.16, 17.69], [6.83, 8.12, 17.92], [6.34, 2.94, 18.45], [5.09, 1.6, 19.15], [5.99, 5.75, 19.15], [6.34, 0.26, 19.84], [6.83, 3.39, 20.37], [3.63, 5.35, 20.6], [4.11, 7.32, 20.65], [5.92, 0.89, 21.71], [5.44, 2.86, 21.76], [5.02, 4.81, 21.99], [4.53, 7.95, 22.52], [6.9, 6.61, 23.21], [4.18, 2.45, 23.21], [4.53, 5.27, 23.91], [5.02, 0.09, 24.43], [5.44, 2.05, 24.66], [5.92, 4.02, 24.71], [4.11, 5.92, 25.76], [3.6, 7.9, 25.77], [6.82, 1.51, 26.08], [6.28, 4.65, 26.62], [4.99, 3.36, 27.44], [5.99, 7.4, 27.32], [6.12, 1.81, 28.08], [6.68, 5.12, 28.6], [3.51, 7.26, 28.7], [4.05, 0.85, 28.85], [5.62, 2.55, 30.44], [4.41, 4.15, 29.48], [4.1, 7.18, 30.79], [3.7, 1.36, 31.19], [3.1, 4.8, 31.28], [1.43, 1.95, 54.5], [5.05, 7.26, 54.5], [6.83, 4.62, 53.03], [3.21, 4.58, 53.03], [6.86, 0.45, 53.27], [3.24, 0.44, 53.26], [1.42, 7.29, 51.82], [5.05, 1.91, 51.82], [5.06, 6.02, 50.55], [1.43, 3.16, 50.55], [3.25, 0.44, 49.14], [6.87, 0.44, 49.14], [3.25, 4.59, 49.14], [6.87, 4.59, 49.14], [5.06, 3.17, 47.72], [1.44, 6.02, 47.72], [1.44, 1.86, 46.61], [5.05, 7.32, 46.61], [6.87, 4.6, 45.19], [3.25, 4.59, 45.19], [6.87, 0.43, 45.19], [3.25, 0.44, 45.19], [1.44, 7.32, 43.77], [5.06, 1.87, 43.78], [5.06, 6.02, 42.66], [1.43, 3.17, 42.66], [3.25, 0.44, 41.24], [6.87, 0.44, 41.24], [3.25, 4.59, 41.24], [6.87, 4.59, 41.24], [5.06, 3.17, 39.82], [1.44, 6.02, 39.83], [1.44, 1.86, 38.71], [5.05, 7.32, 38.71], [6.87, 4.6, 37.29], [3.25, 4.59, 37.29], [6.87, 0.43, 37.29], [3.25, 0.44, 37.29], [1.45, 7.28, 35.9], [5.05, 1.78, 35.81], [4.68, 5.8, 34.64], [1.25, 3.21, 34.83], [5.42, 8.22, 33.2], [1.81, 0.78, 33.64], [3.79, 3.49, 33.3], [0.22, 5.61, 33.51], [6.65, 2.76, 31.82], [2.76, 6.41, 31.58]], "relaxed_positions_A": [[3.3, 2.69, 6.94], [1.52, 2.51, 7.65], [1.36, 4.85, 8.24], [1.6, 6.9, 8.49], [2.19, 0.57, 8.42], [0.46, 2.49, 9.57], [7.22, 4.43, 9.62], [3.27, 6.42, 9.75], [2.68, 1.22, 10.27], [1.44, 8.16, 10.98], [2.31, 4.09, 11.08], [2.73, 6.85, 11.69], [3.2, 1.68, 12.22], [0.0, 3.65, 12.47], [0.49, 5.61, 12.52], [2.3, 7.49, 13.58], [1.81, 1.15, 13.63], [1.4, 3.11, 13.86], [0.91, 6.24, 14.38], [3.28, 4.9, 15.08], [0.56, 0.75, 15.08], [0.91, 3.56, 15.77], [1.4, 6.69, 16.3], [1.81, 0.34, 16.53], [2.3, 2.31, 16.58], [0.49, 4.19, 17.64], [0.0, 6.16, 17.69], [3.21, 8.12, 17.92], [2.72, 2.94, 18.45], [1.47, 1.6, 19.15], [2.37, 5.75, 19.15], [2.72, 0.26, 19.84], [3.21, 3.39, 20.37], [0.0, 5.35, 20.6], [0.49, 7.32, 20.65], [2.3, 0.89, 21.71], [1.81, 2.86, 21.76], [1.4, 4.81, 21.99], [0.91, 7.95, 22.52], [3.28, 6.61, 23.21], [0.56, 2.45, 23.21], [0.91, 5.27, 23.91], [1.4, 0.09, 24.43], [1.81, 2.05, 24.66], [2.3, 4.02, 24.71], [0.46, 5.88, 25.77], [7.24, 7.86, 25.84], [3.23, 1.56, 26.04], [2.68, 4.74, 26.56], [1.41, 3.4, 27.37], [2.3, 7.54, 27.15], [2.71, 1.96, 27.95], [2.99, 5.34, 28.44], [0.07, 7.03, 28.81], [0.33, 0.64, 29.02], [2.3, 2.53, 29.84], [0.97, 3.95, 29.31], [1.44, 6.89, 30.59], [1.0, 0.8, 31.09], [0.25, 4.21, 31.24], [6.92, 2.69, 6.94], [5.14, 2.51, 7.65], [4.98, 4.85, 8.24], [5.22, 6.9, 8.49], [5.81, 0.57, 8.42], [4.08, 2.49, 9.57], [3.59, 4.43, 9.62], [6.89, 6.42, 9.75], [6.3, 1.22, 10.27], [5.07, 8.16, 10.98], [5.93, 4.09, 11.08], [6.35, 6.85, 11.69], [6.82, 1.68, 12.22], [3.63, 3.65, 12.47], [4.11, 5.61, 12.52], [5.92, 7.49, 13.58], [5.44, 1.15, 13.63], [5.02, 3.11, 13.86], [4.53, 6.24, 14.38], [6.9, 4.9, 15.08], [4.18, 0.75, 15.08], [4.53, 3.56, 15.77], [5.02, 6.69, 16.3], [5.44, 0.34, 16.53], [5.92, 2.31, 16.58], [4.11, 4.19, 17.64], [3.63, 6.16, 17.69], [6.83, 8.12, 17.92], [6.34, 2.94, 18.45], [5.09, 1.6, 19.15], [5.99, 5.75, 19.15], [6.34, 0.26, 19.84], [6.83, 3.39, 20.37], [3.63, 5.35, 20.6], [4.11, 7.32, 20.65], [5.92, 0.89, 21.71], [5.44, 2.86, 21.76], [5.02, 4.81, 21.99], [4.53, 7.95, 22.52], [6.9, 6.61, 23.21], [4.18, 2.45, 23.21], [4.53, 5.27, 23.91], [5.02, 0.09, 24.43], [5.44, 2.05, 24.66], [5.92, 4.02, 24.71], [4.11, 5.93, 25.76], [3.61, 7.9, 25.76], [6.79, 1.5, 26.09], [6.31, 4.64, 26.63], [5.07, 3.39, 27.57], [6.03, 7.41, 27.35], [6.23, 1.82, 28.11], [6.76, 5.13, 28.59], [3.49, 7.24, 28.68], [4.04, 0.81, 28.83], [5.69, 2.55, 30.29], [4.39, 4.2, 29.52], [4.13, 7.14, 30.72], [3.78, 1.37, 31.19], [3.1, 4.81, 31.29], [1.3, 1.89, 54.52], [4.92, 7.19, 54.53], [6.7, 4.55, 53.05], [3.08, 4.52, 53.05], [6.73, 0.39, 53.29], [3.11, 0.38, 53.28], [1.3, 7.23, 51.84], [4.92, 1.85, 51.84], [4.93, 5.96, 50.57], [1.3, 3.1, 50.57], [3.12, 0.38, 49.16], [6.74, 0.38, 49.17], [3.12, 4.53, 49.17], [6.74, 4.53, 49.16], [4.93, 3.11, 47.74], [1.31, 5.96, 47.75], [1.31, 1.8, 46.63], [4.92, 7.26, 46.63], [6.74, 4.54, 45.21], [3.12, 4.53, 45.22], [6.74, 0.37, 45.22], [3.12, 0.38, 45.21], [1.31, 7.26, 43.79], [4.93, 1.8, 43.8], [4.93, 5.96, 42.68], [1.3, 3.1, 42.68], [3.12, 0.38, 41.27], [6.74, 0.38, 41.27], [3.12, 4.53, 41.27], [6.74, 4.53, 41.26], [4.93, 3.11, 39.84], [1.31, 5.96, 39.85], [1.31, 1.8, 38.73], [4.92, 7.26, 38.74], [6.74, 4.54, 37.32], [3.12, 4.53, 37.32], [6.74, 0.37, 37.32], [3.12, 0.38, 37.31], [1.31, 7.19, 35.99], [4.92, 1.72, 35.83], [4.66, 5.75, 34.69], [1.18, 3.24, 34.89], [5.37, 8.19, 33.3], [1.84, 0.78, 33.77], [3.79, 3.45, 33.31], [0.23, 5.6, 33.48], [6.69, 2.76, 31.69], [2.8, 6.43, 31.57]], "largest_force_eV_per_A": 0.025}, "notes_on_the_results": {"warnings": ["The slab of Ag₂O₃ carries a field, by which its levels are put 0.43 eV lower at the interface than in its middle. The values are less sure for that.", "Alone, the slab of Ag₂O₃ has states deep in its gap, as a face that isn't fully reconstructed does. Its bare levels, the dipole and the work may therefore be far from a real surface's, and so may the line-up where the crystals hardly bond.", "In r²SCAN's narrower gaps the two crystals' bands overlap, so charge that passes between them may make the offsets too small.", "The joined cell has rearranged, moving an atom of O in Ag₂O₃ by 1.3 Å and an atom of Tl in TlSe by 2.4 Å, and another search could end elsewhere.", "The crystals have begun to react or mix, and the values include that. These atoms have lost at least half of their shortest bonds to their own crystal, and are bonded to the other: 1 Se of TlSe (from Tl to O)."]}, "run_times": ["structure search with the learned potential PET-MAD and D3 (168 atoms): 464 s on 16 vCPUs (Intel Xeon).", "r²SCAN+rVV10 potentials and edges of a bulk crystal in our DFT code, 2 runs (8 to 10 atoms): 10 to 18 s each on 16 vCPUs (Intel Xeon).", "HSE06 band edges of a bulk crystal in our DFT code, 2 runs (8 to 10 atoms): 10 to 29 s each on 16 vCPUs (AMD EPYC, Intel Xeon).", "r²SCAN+rVV10 relaxation of a slab in our DFT code, 3 runs (48 to 168 atoms): 59 to 324 s each on 16 vCPUs (Intel Xeon).", "r²SCAN+rVV10 single point of a slab in our DFT code, 3 runs (48 to 168 atoms): 73 to 591 s each on 16 vCPUs (Intel Xeon)."]}